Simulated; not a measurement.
{"formula": "Fr2In(IO3)6", "space_group": "R-3", "property": "magnetic ground state among collinear orders", "method": {"name": "r²SCAN", "program": "dft", "known_error": "On oxides and halides that come out as metals without a U in our tests, it told rightly whether a magnet has a net moment or is an antiferromagnet in 25 of 44, and gave moments to 32 of 38 that have no magnetic order."}, "notes": ["The moments are spins alone, and a site's is that within a sphere whose radius is about 0.4 of its atom's shortest bond.", "A label such as O1 counts that element's sites, in the structure's order.", "The values with spin–orbit coupling rest on a further run, with no atom moved and the spins started along c. All the others leave it out.", "Nearly all the compounds of Fr from which the hull is built are copies of like elements' compounds, so a missing competing phase is likelier than usual.", "Without a U, r²SCAN can turn an insulating oxide or halide with moments into a metal.", "r²SCAN can give a metal moments that are too large, or that the real one lacks, and can choose the wrong order."], "caution": "Some of these results are doubtful; see the notes after them.", "structure": {"cell": {"a": 11.96, "c": 11.875}, "sites": [["Fr", "6c", 0, 0, 0.339], ["In", "3a", 0, 0, 0], ["I", "18f", 0.0245, 0.4038, 0.7773], ["O", "18f", 0.0275, 0.5743, 0.3606], ["O", "18f", 0.0392, 0.1528, 0.1152], ["O", "18f", 0.0591, 0.5409, 0.1331]], "relaxed_in": "r²SCAN", "starting_structure": "a guess, made by putting other elements into another crystal's structure, with its cell estimated from like compounds, by learned potentials and a fit to DFT's volumes"}, "values": {"magnetic_order": "ferromagnetic", "kind_of_order_is_decided_in_this_method": false, "net_moment_μB_per_formula_unit": 0.99, "magnetisation_T": 0.024, "site_moments_μB": {"O1": 0.06, "O3": 0.05}, "spin_polarisation_at_fermi_level_percent": -73, "whole_band_gap_of_the_insulating_spin_eV": 4.04, "with_spin_orbit": {"net_spin_moment_μB_per_formula_unit": 0.98}, "without_it_on_the_same_k_points": {"net_spin_moment_μB_per_formula_unit": 0.99}, "list_of_orders": [{"order": "parallel spins", "energy_meV_per_magnetic_atom": 0}, {"order": "no moments", "energy_meV_per_magnetic_atom": 1.2}]}, "ground_state": {"method": "r²SCAN", "program": "dft", "energy_above_hull_meV_per_atom": 42}, "notes_on_the_results": {"notes": ["By their coarse meshes of k-points, the list's energies can be several meV off.", "The polarisation is averaged over about 0.1 eV, and is negative since it favours the minority spin.", "The magnetic order is undecided, since the lowest states are too close to rank with confidence. One of them has no moments, and the values are for another.", "This is the lowest state found from eight collinear starts. The list's distances and energies, per magnetic atom, are from rougher runs with fewer k-points, on the structure relaxed from parallel spins. With the full k-points, and relaxed only where that promised a gain, the best other state lies 1.2 meV per magnetic atom higher. The atoms that count as magnetic here are 2/3 of the O.", "The ground state's Fermi level lies about 0.1 eV below a gap of about 3.9 eV, with 1 hole between them for every 27 atoms. A functional without exact exchange, or a high symmetry, can spread out a carrier that the real crystal traps. It is a half-metal, with its gap in the majority spin. The polarisation's average reaches an edge of that gap, so the polarisation isn't a half-metal's 100% in the other spin, and the crystal may only be near one."]}}